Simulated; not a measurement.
{"series": "Defects on a site of Zn in wurtzite ZnO, at the charge +1", "what_changes": "the guest", "about": "These values are gathered from the members' own records, and the series may have further members that aren't given here. A pair of members is compared in the methods that have both. The methods disagree on it if two put it in opposite orders, each by more than any stated margin, and it's otherwise too close to tell if one is within that margin. Signs are counted likewise. A percentage is null where the mean size is within the margin. Agreement between methods doesn't show that they're right.", "quantities": [{"quantity": "the relaxation volume with the Fermi level tied to the conduction band's edge, in Å³", "methods_and_checks": ["Plane-wave PAW DFT, from supercells' stresses, with each method on its own lattice. Against measurements, and as a share of their mean size, HSE06 missed the volumes of 12 dopants in Si, Ge, GaAs and diamond by 20% on average, the pressure shifts of 16 levels in Si, Ge, GaAs and InP by 19%, and the traceless dipoles of 6 defects in Si and diamond by 26%, with every clear sign right. Most of those levels' shifts are largely the band's own. No other host was checked, and so no oxide or nitride."], "members": [{"member": "Ag on a site of Zn", "HSE06": 10.7, "DD-r²SCAN": 10.4, "r²SCAN": 8.7, "HSEsol": 9.8}, {"member": "Al on a site of Zn", "HSE06": 0.3, "DD-r²SCAN": 0.4, "r²SCAN": 0.1}, {"member": "As on a site of Zn", "HSE06": 10.2, "DD-r²SCAN": 9.5, "r²SCAN": 9.2}, {"member": "Au on a site of Zn", "HSE06": 14.8, "DD-r²SCAN": 13.9, "r²SCAN": 13.9}, {"member": "Bi on a site of Zn", "HSE06": 17.4, "DD-r²SCAN": 17.0, "r²SCAN": 16.9, "HSEsol": 16.7}, {"member": "Co on a site of Zn", "HSE06": 3.5, "DD-r²SCAN": 3.5, "r²SCAN": 2.9}, {"member": "Cr on a site of Zn", "HSE06": 4.5, "DD-r²SCAN": 4.5, "r²SCAN": 4.0}, {"member": "Cu on a site of Zn", "HSE06": 3.2, "DD-r²SCAN": 3.0, "r²SCAN": 1.9}, {"member": "Fe on a site of Zn", "HSE06": 4.5, "DD-r²SCAN": 4.6, "r²SCAN": 4.0, "HSEsol": 4.4}, {"member": "Ga on a site of Zn", "HSE06": 3.5, "DD-r²SCAN": 3.4, "r²SCAN": 3.2}, {"member": "In on a site of Zn", "HSE06": 11.1, "DD-r²SCAN": 10.9, "r²SCAN": 10.8}, {"member": "Ir on a site of Zn", "HSE06": 11.8, "DD-r²SCAN": 11.2, "r²SCAN": 10.9}, {"member": "Mn on a site of Zn", "HSE06": 4.7, "DD-r²SCAN": 5.0, "r²SCAN": 4.0}, {"member": "Ni on a site of Zn", "HSE06": 2.8, "DD-r²SCAN": 2.8, "r²SCAN": 2.2}, {"member": "Os on a site of Zn", "HSE06": 11.6, "DD-r²SCAN": 11.0, "HSEsol": 10.8}, {"member": "Pb on a site of Zn", "HSE06": 16.5, "DD-r²SCAN": 16.0, "r²SCAN": 16.1}, {"member": "Pd on a site of Zn", "HSE06": 9.5, "DD-r²SCAN": 9.3, "r²SCAN": 8.7, "HSEsol": 8.9}, {"member": "Pt on a site of Zn", "HSE06": 11.7, "DD-r²SCAN": 11.0, "r²SCAN": 10.8}, {"member": "Rh on a site of Zn", "HSE06": 10.9, "DD-r²SCAN": 10.5, "r²SCAN": 10.2}, {"member": "Ru on a site of Zn", "HSE06": 10.5, "DD-r²SCAN": 10.6, "r²SCAN": 10.0, "HSEsol": 10.1}, {"member": "Sb on a site of Zn", "HSE06": 14.2, "DD-r²SCAN": 13.4, "r²SCAN": 13.7}, {"member": "Sc on a site of Zn", "HSE06": 8.5, "DD-r²SCAN": 8.5, "r²SCAN": 8.1}, {"member": "Sn on a site of Zn", "HSE06": 15.6, "DD-r²SCAN": 14.9, "HSEsol": 14.7}, {"member": "Tc on a site of Zn", "HSE06": 12.9, "DD-r²SCAN": 12.4, "HSEsol": 12.1}, {"member": "Y on a site of Zn", "HSE06": 13.8, "DD-r²SCAN": 13.7, "r²SCAN": 13.3}, {"member": "vanadium on a site of Zn", "HSE06": 5.1, "DD-r²SCAN": 5.3, "r²SCAN": 4.8}], "agreement": {"margin": 0.7, "all methods": {"on_each_member's_sign": {"agree": 25, "disagree": 0, "too_close_to_tell": 1}, "on_each_pair's_order": {"agree": 283, "disagree": 0, "too_close_to_tell": 42}}, "DD-r²SCAN against HSE06": {"on_each_member's_sign": {"agree": 25, "disagree": 0, "too_close_to_tell": 1}, "on_each_pair's_order": {"agree": 286, "disagree": 0, "too_close_to_tell": 39}, "mean_difference": -0.273, "mean_absolute_difference_as_percent_of_the_mean_size": 3.6, "mean_absolute_difference_in_changes_between_members_as_percent_of_their_mean_size": 7.1}, "r²SCAN against HSE06": {"on_each_member's_sign": {"agree": 22, "disagree": 0, "too_close_to_tell": 1}, "on_each_pair's_order": {"agree": 220, "disagree": 0, "too_close_to_tell": 33}, "mean_difference": -0.665, "mean_absolute_difference_as_percent_of_the_mean_size": 7.5, "mean_absolute_difference_in_changes_between_members_as_percent_of_their_mean_size": 7.1}, "HSEsol against HSE06": {"on_each_member's_sign": {"agree": 8, "disagree": 0}, "on_each_pair's_order": {"agree": 26, "disagree": 0, "too_close_to_tell": 2}, "mean_difference": -0.65, "mean_absolute_difference_as_percent_of_the_mean_size": 5.6, "mean_absolute_difference_in_changes_between_members_as_percent_of_their_mean_size": 6.8}}}]}